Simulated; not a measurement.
{"material": "Pm-3m SrTiO₃(100) on P6₃mc InN(10-10)", "family": "junctions of semiconductors and insulators", "design": {"substrate": "InN", "film": "SrTiO3", "fit": 1}, "method": "One abrupt interface between two stoichiometric slabs in vacuum, at 0 K, with the film strained to the substrate. Indices are on the axes of each space group's standard setting. Each crystal was relaxed beforehand in r²SCAN+rVV10 in VASP. The learned potential PET-MAD ranked its faces and endings, and with D3 chose the arrangement, and but for magnetic metals and some other magnets set the film's thinning and inner displacements and each slab's far face, which DFT holds as they are. r²SCAN+rVV10 in our DFT code (PAW, 480 eV, dipole correction) relaxed up to 6 Å on each side of the interface, and the same atoms of each slab alone, for up to three pairs of endings. The values are those of the pair with the highest work of separation less the cost of its two cuts, which is the potential's less what the bare slabs gain in DFT. Band edges are those of the unstrained bulk crystals in HSE06, plus any spin–orbit shift from r²SCAN in VASP, lined up by the atoms' potentials in each slab's middle, and followed to the interface along any field there.", "check_against_measurements": {"summary": "The valence offsets were compared with published measurements on 103 pairs, whatever face was measured, and the conduction offsets on 40, many of them derived from measured gaps. They were 0.91 and 0.93 eV off (root mean square). Half of the valence offsets were within 0.38 eV, but 19 missed by over 1 eV, and the worst by 3.9 eV. Sorted afterwards, those with a face that is said to be made neutral by a partly filled plane, or with a warning of a field, did no better than predicting no change, and those with a gap of over 6 eV were about 1.2 eV off. The work and the dipole are unchecked. About a fifth of the library was added after this comparison: most of its magnets, ordered alloys and semimetals, every crystal of over 24 atoms, and those with Pr, Nd or a noble gas.", "properties": {"valence offset": {"bar": "missed, with a mean error in a change of 0.92 eV, against a bar of 0.35 and 1.76 for predicting no change", "least_change_taken_as_resolved": "0.95 eV"}, "conduction offset": {"bar": "missed, with a mean error in a change of 0.70 eV, against a bar of 0.35 and 1.42 for predicting no change", "least_change_taken_as_resolved": "0.95 eV"}}}, "warnings": ["Nothing tests how far the two crystals would react in time, or whether this interface could be grown. Other faces, endings or oxygen contents can give very different values."], "caution": "Some of these results are doubtful; see the notes after them.", "substrate": {"formula": "InN", "space_group": "P6_3mc", "lattice_lengths_A": [3.54, 3.54, 5.723], "face": "(10-10)", "cells_in_the_ending": 1, "outer_planes_before_relaxing": "InN, InN at 1.0 Å", "on_the_relaxed_bare_face": "each element's outermost atom lies at a depth of 0.0 Å for N and 0.3 Å for In", "hse06_gap_eV": 0.68, "r2scan_rvv10_gap_without_spin_orbit_coupling_eV": 0.04, "spin_orbit_coupling_included": true, "bare_ionisation_energy_eV": 5.9, "bare_electron_affinity_eV": 5.21}, "film": {"formula": "SrTiO3", "space_group": "Pm-3m", "lattice_lengths_A": [3.902, 3.902, 3.902], "face": "(100)", "cells_in_the_ending": 1, "outer_planes_before_relaxing": "TiO₂, SrO at 2.0 Å", "on_the_relaxed_bare_face": "each element's outermost atom lies at a depth of 0.0 Å for O, 0.1 Å for Ti and 1.8 Å for Sr", "note": "The lattice lengths are the unstrained crystal's, and the bare levels the strained film's.", "hse06_gap_eV": 3.34, "r2scan_rvv10_gap_without_spin_orbit_coupling_eV": 2.27, "spin_orbit_coupling_included": true, "bare_ionisation_energy_eV": 7.07, "bare_electron_affinity_eV": 3.73}, "fit": "4 cells of SrTiO₃(100) on 3 of InN(10-10), with [011] along [0001], in 60.8 Å² and 196 atoms; the film is strained by +3.7% and −3.8% in the plane and +0.3% along its normal", "values": {"valence_offset_eV": -0.76, "conduction_offset_eV": 1.89, "work_of_separation_J_per_m2": 1.64, "shortest_distance_across_A": 1.91, "interface_dipole_eV": 0.41, "alignment": "straddling (type I), with the lower conduction edge in InN and the higher valence edge in InN"}, "standard_errors": {}, "definitions": {"valence_offset_eV": "The film's valence edge less the substrate's.", "conduction_offset_eV": "The film's conduction edge less the substrate's.", "work_of_separation_J_per_m2": "The energy to part the interface into two relaxed slabs, with the film still strained.", "shortest_distance_across_A": "The shortest distance between an atom of the substrate and one of the film.", "interface_dipole_eV": "How far joining raises the film's levels against the substrate's, from where a common vacuum level puts them."}, "search": ["the learned potential PET-MAD, with D3's dispersion, relaxed 32 placings of 2 pairs of endings, and has a work of separation of 1.57 J/m² for this one", "InN ends, before relaxing and in one cell of its face, in InN, InN at 1.0 Å", "SrTiO₃ ends, before relaxing and in one cell of its face, in TiO₂, SrO at 2.0 Å"], "other_endings": ["in the same DFT with SrTiO₃ ending in SrO, TiO₂ at 2.0 Å, which ranks 0.60 J/m² behind: valence offset −0.80 eV, conduction offset +1.85 eV, dipole −2.15 eV and work of separation 1.05 J/m², with a bare ionisation energy of 4.54 eV for SrTiO₃ and O–In nearest across (its joined cell's furthest atom, of In, moved 0.70 Å)"], "bonding": "shortest distance across 1.91 Å (Ti–N, the film's atom first); contacts within 1.17 times their covalent radii and 0.7 Å of both atoms' shortest: Ti–N 4.9 per nm² at 1.91–2.28 Å, O–In 6.6 per nm² at 2.12–2.25 Å", "structure": {"cell_A": [[0.0, 5.723, 0.0], [-10.621, 0.0, 0.0], [0.0, 0.0, 56.0]], "symbols": "In N In N In N In N In N In N In N In N In N In N In N In N In N In N In N In N In N In N In N In N In N In N In N In N In N In N In N In N In N In N In N In N In N In N In N In N In N In N In N In N In N In N In N In N In N In N In N In N Sr O Ti O O Sr O Ti O O Sr O Ti O O Sr O Ti O O Sr O Ti O O Sr O Ti O O Sr O Ti O O Sr O Ti O O Sr O Ti O O Sr O Ti O O Sr O Ti O O Sr O Ti O O Sr O Ti O O Sr O Ti O O Sr O Ti O O Sr O Ti O O Sr O Ti O O Sr O Ti O O Sr O Ti O O Sr O Ti O O", "substrate_atoms": 96, "positions_from_the_learned_potential_A": [[-5.31, 5.55, 7.08], [-5.31, 3.54, 6.79], [-7.08, 2.88, 7.72], [-7.08, 0.72, 7.81], [-3.54, 5.71, 9.91], [-3.54, 3.56, 9.84], [-5.31, 2.89, 10.86], [-5.31, 0.71, 10.87], [-5.31, 0.01, 12.91], [-5.31, 3.57, 12.91], [-7.08, 2.87, 13.93], [-7.08, 0.7, 13.93], [-3.54, 0.01, 15.98], [-3.54, 3.57, 15.98], [-5.31, 2.87, 17.0], [-5.31, 0.7, 17.0], [-5.31, 0.01, 19.05], [-5.31, 3.57, 19.05], [-7.08, 2.87, 20.07], [-7.08, 0.7, 20.07], [-3.54, 0.01, 22.11], [-3.54, 3.57, 22.11], [-5.31, 2.87, 23.13], [-5.31, 0.7, 23.13], [-5.3, 5.72, 25.16], [-5.3, 3.56, 25.17], [-7.08, 2.82, 26.11], [-7.1, 0.67, 26.12], [-3.43, 0.0, 28.15], [-3.56, 3.58, 28.25], [-5.27, 2.79, 29.35], [-5.3, 0.64, 28.96], [-1.77, 5.55, 7.08], [-1.77, 3.54, 6.79], [-3.54, 2.88, 7.72], [-3.54, 0.72, 7.81], [-0.0, 5.71, 9.91], [-0.0, 3.56, 9.84], [-1.77, 2.89, 10.86], [-1.77, 0.71, 10.87], [-1.77, 0.01, 12.91], [-1.77, 3.57, 12.91], [-3.54, 2.87, 13.93], [-3.54, 0.7, 13.93], [-0.0, 0.01, 15.98], [-0.0, 3.57, 15.98], [-1.77, 2.87, 17.0], [-1.77, 0.7, 17.0], [-1.77, 0.01, 19.05], [-1.77, 3.57, 19.05], [-3.54, 2.87, 20.07], [-3.54, 0.7, 20.07], [-0.0, 0.01, 22.11], [-0.0, 3.57, 22.11], [-1.77, 2.87, 23.13], [-1.77, 0.7, 23.13], [-1.73, 0.03, 25.18], [-1.76, 3.58, 25.19], [-3.55, 2.87, 26.19], [-3.52, 0.71, 26.14], [-0.02, 0.1, 28.42], [-0.0, 3.65, 28.32], [-1.81, 2.88, 29.21], [-1.84, 0.75, 29.36], [-8.85, 5.55, 7.08], [-8.85, 3.54, 6.79], [-0.0, 2.88, 7.72], [-0.0, 0.72, 7.81], [-7.08, 5.71, 9.91], [-7.08, 3.56, 9.84], [-8.85, 2.89, 10.86], [-8.85, 0.71, 10.87], [-8.85, 0.01, 12.91], [-8.85, 3.57, 12.91], [-10.62, 2.87, 13.93], [-10.62, 0.7, 13.93], [-7.08, 0.01, 15.98], [-7.08, 3.57, 15.98], [-8.85, 2.87, 17.0], [-8.85, 0.7, 17.0], [-8.85, 0.01, 19.05], [-8.85, 3.57, 19.05], [-10.62, 2.87, 20.07], [-10.62, 0.7, 20.07], [-7.08, 0.01, 22.11], [-7.08, 3.57, 22.11], [-8.85, 2.87, 23.13], [-8.85, 0.7, 23.13], [-8.9, 0.01, 25.17], [-8.88, 3.56, 25.18], [-0.01, 2.9, 26.22], [-10.62, 0.72, 26.31], [-7.1, 5.64, 28.12], [-7.03, 3.49, 28.13], [-8.79, 2.91, 29.08], [-8.72, 0.73, 29.33], [-5.31, 1.14, 49.0], [-5.32, 3.97, 49.21], [-5.31, 4.0, 47.3], [-3.99, 2.55, 47.26], [-6.64, 2.55, 47.26], [-5.31, 1.13, 45.26], [-5.32, 3.98, 45.3], [-5.32, 3.98, 43.36], [-3.99, 2.55, 43.36], [-6.64, 2.55, 43.36], [-5.32, 1.12, 41.4], [-5.32, 3.98, 41.4], [-5.32, 3.98, 39.45], [-3.99, 2.55, 39.45], [-6.64, 2.55, 39.45], [-5.32, 1.12, 37.49], [-5.32, 3.98, 37.49], [-5.32, 4.09, 35.48], [-4.03, 2.47, 35.58], [-6.71, 2.63, 35.58], [-5.29, 1.34, 33.67], [-5.3, 3.87, 33.67], [-5.27, 5.67, 30.74], [-4.04, 1.93, 31.05], [-6.17, 4.13, 30.72], [-0.0, 1.14, 49.0], [-0.01, 3.97, 49.21], [-0.0, 4.0, 47.3], [-9.3, 2.55, 47.26], [-1.33, 2.55, 47.26], [-0.0, 1.13, 45.26], [-0.01, 3.98, 45.3], [-0.01, 3.98, 43.36], [-9.3, 2.55, 43.36], [-1.33, 2.55, 43.36], [-0.01, 1.12, 41.4], [-0.01, 3.98, 41.4], [-0.01, 3.98, 39.45], [-9.3, 2.55, 39.45], [-1.33, 2.55, 39.45], [-0.01, 1.12, 37.49], [-0.01, 3.98, 37.49], [-10.59, 3.99, 35.6], [-9.4, 2.45, 35.7], [-1.38, 2.55, 35.57], [-0.0, 1.08, 33.75], [-10.56, 3.61, 33.59], [-0.03, 3.98, 31.86], [-9.13, 2.73, 31.27], [-1.35, 2.74, 31.34], [-7.97, 4.0, 49.0], [-7.97, 1.11, 49.21], [-7.97, 1.14, 47.3], [-6.65, 5.41, 47.26], [-9.3, 5.41, 47.26], [-7.97, 3.99, 45.26], [-7.97, 1.12, 45.3], [-7.97, 1.12, 43.36], [-6.64, 5.42, 43.36], [-9.3, 5.42, 43.36], [-7.97, 3.98, 41.4], [-7.97, 1.12, 41.4], [-7.97, 1.12, 39.45], [-6.64, 5.42, 39.45], [-9.3, 5.42, 39.45], [-7.97, 3.98, 37.49], [-7.97, 1.12, 37.49], [-7.96, 1.22, 35.46], [-6.57, 5.53, 35.47], [-9.23, 5.27, 35.43], [-7.77, 3.94, 33.44], [-8.08, 1.38, 33.6], [-8.36, 1.01, 31.27], [-6.57, 1.01, 31.54], [-9.17, 5.29, 31.92], [-2.66, 4.0, 49.0], [-2.66, 1.11, 49.21], [-2.66, 1.14, 47.3], [-1.33, 5.41, 47.26], [-3.99, 5.41, 47.26], [-2.66, 3.99, 45.26], [-2.66, 1.12, 45.3], [-2.66, 1.12, 43.36], [-1.33, 5.42, 43.36], [-3.99, 5.42, 43.36], [-2.66, 3.98, 41.4], [-2.66, 1.12, 41.4], [-2.66, 1.12, 39.45], [-1.33, 5.42, 39.45], [-3.99, 5.42, 39.45], [-2.66, 3.98, 37.49], [-2.66, 1.12, 37.49], [-2.67, 1.19, 35.53], [-1.27, 5.4, 35.44], [-3.9, 5.37, 35.49], [-2.79, 3.97, 33.47], [-2.68, 1.27, 33.44], [-2.55, 0.99, 31.48], [-1.1, 5.42, 31.94], [-3.64, 5.16, 31.46]], "relaxed_positions_A": [[-5.31, 5.55, 7.08], [-5.31, 3.54, 6.79], [-7.08, 2.88, 7.72], [-7.08, 0.72, 7.81], [-3.54, 5.71, 9.91], [-3.54, 3.56, 9.84], [-5.31, 2.89, 10.86], [-5.31, 0.71, 10.87], [-5.31, 0.01, 12.91], [-5.31, 3.57, 12.91], [-7.08, 2.87, 13.93], [-7.08, 0.7, 13.93], [-3.54, 0.01, 15.98], [-3.54, 3.57, 15.98], [-5.31, 2.87, 17.0], [-5.31, 0.7, 17.0], [-5.31, 0.01, 19.05], [-5.31, 3.57, 19.05], [-7.08, 2.87, 20.07], [-7.08, 0.7, 20.07], [-3.54, 0.01, 22.11], [-3.54, 3.57, 22.11], [-5.31, 2.87, 23.13], [-5.31, 0.7, 23.13], [-5.3, 5.72, 25.16], [-5.3, 3.56, 25.16], [-7.08, 2.83, 26.12], [-7.1, 0.67, 26.12], [-3.43, 0.01, 28.15], [-3.55, 3.58, 28.25], [-5.27, 2.8, 29.35], [-5.3, 0.65, 28.94], [-1.77, 5.55, 7.08], [-1.77, 3.54, 6.79], [-3.54, 2.88, 7.72], [-3.54, 0.72, 7.81], [-0.0, 5.71, 9.91], [-0.0, 3.56, 9.84], [-1.77, 2.89, 10.86], [-1.77, 0.71, 10.87], [-1.77, 0.01, 12.91], [-1.77, 3.57, 12.91], [-3.54, 2.87, 13.93], [-3.54, 0.7, 13.93], [0.0, 0.01, 15.98], [0.0, 3.57, 15.98], [-1.77, 2.87, 17.0], [-1.77, 0.7, 17.0], [-1.77, 0.01, 19.05], [-1.77, 3.57, 19.05], [-3.54, 2.87, 20.07], [-3.54, 0.7, 20.07], [0.0, 0.01, 22.11], [0.0, 3.57, 22.11], [-1.77, 2.87, 23.13], [-1.77, 0.7, 23.13], [-1.72, 0.03, 25.18], [-1.76, 3.58, 25.19], [-3.54, 2.87, 26.2], [-3.51, 0.71, 26.13], [-0.0, 0.11, 28.45], [0.0, 3.65, 28.34], [-1.81, 2.88, 29.23], [-1.83, 0.75, 29.35], [-8.85, 5.55, 7.08], [-8.85, 3.54, 6.79], [0.0, 2.88, 7.72], [-0.0, 0.72, 7.81], [-7.08, 5.71, 9.91], [-7.08, 3.56, 9.84], [-8.85, 2.89, 10.86], [-8.85, 0.71, 10.87], [-8.85, 0.01, 12.91], [-8.85, 3.57, 12.91], [-10.62, 2.87, 13.93], [-10.62, 0.7, 13.93], [-7.08, 0.01, 15.98], [-7.08, 3.57, 15.98], [-8.85, 2.87, 17.0], [-8.85, 0.7, 17.0], [-8.85, 0.01, 19.05], [-8.85, 3.57, 19.05], [-10.62, 2.87, 20.07], [-10.62, 0.7, 20.07], [-7.08, 0.01, 22.11], [-7.08, 3.57, 22.11], [-8.85, 2.87, 23.13], [-8.85, 0.7, 23.13], [-8.9, 0.01, 25.18], [-8.88, 3.56, 25.18], [-0.01, 2.9, 26.24], [-10.61, 0.72, 26.32], [-7.11, 5.64, 28.14], [-7.03, 3.5, 28.13], [-8.78, 2.91, 29.11], [-8.71, 0.74, 29.35], [-5.33, 1.14, 49.0], [-5.33, 3.97, 49.21], [-5.33, 4.0, 47.3], [-4.0, 2.55, 47.26], [-6.66, 2.55, 47.26], [-5.33, 1.13, 45.25], [-5.33, 3.98, 45.29], [-5.33, 3.98, 43.36], [-4.0, 2.55, 43.36], [-6.66, 2.55, 43.36], [-5.33, 1.12, 41.4], [-5.33, 3.98, 41.4], [-5.33, 3.98, 39.44], [-4.0, 2.55, 39.44], [-6.66, 2.55, 39.44], [-5.33, 1.12, 37.49], [-5.33, 3.98, 37.49], [-5.33, 4.08, 35.48], [-4.02, 2.49, 35.57], [-6.71, 2.61, 35.58], [-5.31, 1.33, 33.68], [-5.32, 3.87, 33.66], [-5.27, 5.68, 30.73], [-4.03, 1.95, 31.03], [-6.18, 4.16, 30.7], [-0.02, 1.14, 49.0], [-0.02, 3.97, 49.21], [-0.02, 4.0, 47.3], [-9.32, 2.55, 47.26], [-1.35, 2.55, 47.26], [-0.02, 1.13, 45.25], [-0.02, 3.98, 45.29], [-0.02, 3.98, 43.36], [-9.31, 2.55, 43.36], [-1.35, 2.55, 43.36], [-0.02, 1.12, 41.4], [-0.02, 3.98, 41.4], [-0.02, 3.98, 39.44], [-9.31, 2.55, 39.44], [-1.35, 2.55, 39.44], [-0.02, 1.12, 37.49], [-0.02, 3.98, 37.49], [-10.61, 3.99, 35.6], [-9.39, 2.47, 35.68], [-1.37, 2.53, 35.57], [-0.02, 1.08, 33.75], [-10.58, 3.62, 33.58], [-0.03, 3.98, 31.86], [-9.14, 2.72, 31.29], [-1.36, 2.74, 31.34], [-7.98, 4.0, 49.0], [-7.99, 1.11, 49.21], [-7.98, 1.13, 47.3], [-6.66, 5.41, 47.26], [-9.31, 5.41, 47.26], [-7.98, 3.99, 45.25], [-7.99, 1.12, 45.29], [-7.99, 1.12, 43.36], [-6.66, 5.41, 43.36], [-9.31, 5.41, 43.36], [-7.99, 3.98, 41.4], [-7.99, 1.12, 41.4], [-7.99, 1.12, 39.44], [-6.66, 5.41, 39.44], [-9.31, 5.41, 39.44], [-7.99, 3.98, 37.49], [-7.99, 1.12, 37.49], [-7.97, 1.21, 35.47], [-6.61, 5.5, 35.47], [-9.26, 5.29, 35.43], [-7.81, 3.93, 33.5], [-8.1, 1.36, 33.58], [-8.35, 1.01, 31.32], [-6.55, 1.05, 31.53], [-9.16, 5.27, 31.91], [-2.67, 4.0, 49.0], [-2.68, 1.11, 49.21], [-2.67, 1.13, 47.3], [-1.35, 5.41, 47.26], [-4.0, 5.41, 47.26], [-2.67, 3.99, 45.25], [-2.68, 1.12, 45.29], [-2.68, 1.12, 43.36], [-1.35, 5.41, 43.36], [-4.0, 5.41, 43.36], [-2.68, 3.98, 41.4], [-2.68, 1.12, 41.4], [-2.68, 1.12, 39.44], [-1.35, 5.41, 39.44], [-4.0, 5.41, 39.44], [-2.68, 3.98, 37.49], [-2.68, 1.12, 37.49], [-2.69, 1.18, 35.55], [-1.31, 5.39, 35.43], [-3.94, 5.39, 35.48], [-2.8, 3.96, 33.47], [-2.68, 1.28, 33.43], [-2.55, 1.0, 31.5], [-1.1, 5.43, 31.93], [-3.65, 5.17, 31.46]], "largest_force_eV_per_A": 0.051}, "notes_on_the_results": {"warnings": ["r²SCAN all but closes InN's gap, so its edges are less sure.", "The joined cell has rearranged, moving an atom of Ti in SrTiO₃ by 1.9 Å, and another search could end elsewhere.", "The crystals have begun to react or mix, and the values include that. These atoms have lost at least half of their shortest bonds to their own crystal, and are bonded to the other: 1 O of SrTiO₃ (from Ti to In)."]}, "run_times": ["structure search with the learned potential PET-MAD and D3 (196 atoms): 583 s on 16 vCPUs (AMD EPYC).", "r²SCAN+rVV10 potentials and edges of a bulk crystal in our DFT code, 2 runs (4 to 5 atoms): 4 s each on 16 vCPUs (AMD EPYC).", "HSE06 band edges of a bulk crystal in our DFT code, 2 runs (4 to 5 atoms): 5 to 6 s each on 16 vCPUs (AMD EPYC, Intel Xeon).", "r²SCAN+rVV10 relaxation of a slab in our DFT code, 5 runs (96 to 196 atoms): 119 to 1,059 s each on 16 vCPUs (AMD EPYC, Intel Xeon).", "r²SCAN+rVV10 single point of a slab in our DFT code, 5 runs (96 to 196 atoms): 63 to 277 s each on 16 vCPUs (AMD EPYC, Intel Xeon)."]}